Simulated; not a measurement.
{"material": "F-43m GaP(110) on P6₃/mmc WS₂(0001)", "family": "junctions of semiconductors and insulators", "design": {"substrate": "WS2", "film": "GaP", "fit": 1}, "method": "One abrupt interface between two stoichiometric slabs in vacuum, at 0 K, with the film strained to the substrate. Indices are on the axes of each space group's standard setting. Each crystal was relaxed beforehand in r²SCAN+rVV10 in VASP. The learned potential PET-MAD ranked its faces and endings, and with D3 chose the arrangement, and but for magnetic metals and some other magnets set the film's thinning and inner displacements and each slab's far face, which DFT holds as they are. r²SCAN+rVV10 in our DFT code (PAW, 480 eV, dipole correction) relaxed up to 6 Å on each side of the interface, and the same atoms of each slab alone, for up to three pairs of endings. The values are those of the pair with the highest work of separation less the cost of its two cuts, which is the potential's less what the bare slabs gain in DFT. Band edges are those of the unstrained bulk crystals in HSE06, plus any spin–orbit shift from r²SCAN in VASP, lined up by the atoms' potentials in each slab's middle, and followed to the interface along any field there.", "check_against_measurements": {"summary": "The valence offsets were compared with published measurements on 103 pairs, whatever face was measured, and the conduction offsets on 40, many of them derived from measured gaps. They were 0.91 and 0.93 eV off (root mean square). Half of the valence offsets were within 0.38 eV, but 19 missed by over 1 eV, and the worst by 3.9 eV. Sorted afterwards, those with a face that is said to be made neutral by a partly filled plane, or with a warning of a field, did no better than predicting no change, and those with a gap of over 6 eV were about 1.2 eV off. The work and the dipole are unchecked. About a fifth of the library was added after this comparison: most of its magnets, ordered alloys and semimetals, every crystal of over 24 atoms, and those with Pr, Nd or a noble gas.", "properties": {"valence offset": {"bar": "missed, with a mean error in a change of 0.92 eV, against a bar of 0.35 and 1.76 for predicting no change", "least_change_taken_as_resolved": "0.95 eV"}, "conduction offset": {"bar": "missed, with a mean error in a change of 0.70 eV, against a bar of 0.35 and 1.42 for predicting no change", "least_change_taken_as_resolved": "0.95 eV"}}}, "known_limit": "Our DFT code often warns that a k-mesh, which is shifted off Γ, lacks the crystal's symmetry. For 107 bulk crystals with that warning, the HSE06 gaps were within 0.1 eV of VASP's. Its effect on the slabs is untested.", "warnings": ["Nothing tests how far the two crystals would react in time, or whether this interface could be grown. Other faces, endings or oxygen contents can give very different values."], "caution": "Some of these results are doubtful; see the notes after them.", "substrate": {"formula": "WS2", "space_group": "P6_3/mmc", "lattice_lengths_A": [3.167, 3.167, 12.419], "face": "(0001)", "cells_in_the_ending": 1, "outer_planes_before_relaxing": "S, W at 1.6 Å", "on_the_relaxed_bare_face": "each element's outermost atom lies at a depth of 0.0 Å for S and 1.6 Å for W", "hse06_gap_eV": 1.5, "r2scan_rvv10_gap_without_spin_orbit_coupling_eV": 1.11, "spin_orbit_coupling_included": true, "bare_ionisation_energy_eV": 5.45, "bare_electron_affinity_eV": 3.95}, "film": {"formula": "GaP", "space_group": "F-43m", "lattice_lengths_A": [5.434, 5.434, 5.434], "face": "(110)", "cells_in_the_ending": 1, "outer_planes_before_relaxing": "GaP, GaP at 1.9 Å", "on_the_relaxed_bare_face": "each element's outermost atom lies at a depth of 0.0 Å for P and 0.6 Å for Ga", "note": "The lattice lengths are the unstrained crystal's, and the bare levels the strained film's.", "hse06_gap_eV": 2.21, "r2scan_rvv10_gap_without_spin_orbit_coupling_eV": 1.79, "spin_orbit_coupling_included": true, "bare_ionisation_energy_eV": 5.79, "bare_electron_affinity_eV": 3.58}, "fit": "4 cells of GaP(110) on 10 of WS₂(0001), with [001] along [1-100], in 86.9 Å² and 200 atoms; the film is strained by +3.0% and +0.9% in the plane and −0.7% along its normal", "values": {"valence_offset_eV": -0.33, "conduction_offset_eV": 0.38, "work_of_separation_J_per_m2": 0.25, "shortest_distance_across_A": 3.35, "interface_dipole_eV": 0.0, "alignment": "straddling (type I), with the lower conduction edge in WS₂ and the higher valence edge in WS₂"}, "standard_errors": {}, "definitions": {"valence_offset_eV": "The film's valence edge less the substrate's.", "conduction_offset_eV": "The film's conduction edge less the substrate's.", "work_of_separation_J_per_m2": "The energy to part the interface into two relaxed slabs, with the film still strained.", "shortest_distance_across_A": "The shortest distance between an atom of the substrate and one of the film.", "interface_dipole_eV": "How far joining raises the film's levels against the substrate's, from where a common vacuum level puts them."}, "search": ["the learned potential PET-MAD, with D3's dispersion, relaxed 32 placings, and has a work of separation of 0.29 J/m² for this one", "WS₂ ends, before relaxing and in one cell of its face, in S, W at 1.6 Å", "GaP ends, before relaxing and in one cell of its face, in GaP, GaP at 1.9 Å"], "other_endings": [], "bonding": "shortest distance across 3.35 Å (P–S, the film's atom first); contacts within 1.17 times their covalent radii and 0.7 Å of both atoms' shortest: none", "structure": {"cell_A": [[0.0, 5.486, 0.0], [-15.837, 0.0, 0.0], [0.0, 0.0, 56.0]], "symbols": "S W S S W S S W S S W S S W S S W S S W S S W S S W S S W S S W S S W S S W S S W S S W S S W S S W S S W S S W S S W S S W S S W S S W S S W S S W S S W S S W S S W S S W S S W S S W S S W S S W S S W S S W S S W S S W S S W S S W S S W S Ga P Ga P Ga P Ga P Ga P Ga P Ga P Ga P Ga P Ga P Ga P Ga P Ga P Ga P Ga P Ga P Ga P Ga P Ga P Ga P Ga P Ga P Ga P Ga P Ga P Ga P Ga P Ga P Ga P Ga P Ga P Ga P Ga P Ga P Ga P Ga P Ga P Ga P Ga P Ga P", "substrate_atoms": 120, "positions_from_the_learned_potential_A": [[-11.08, 0.91, 6.93], [-12.67, 1.83, 8.49], [-11.09, 0.91, 10.05], [-12.67, 1.83, 13.1], [-11.09, 0.91, 14.66], [-12.67, 1.83, 16.23], [-11.09, 0.91, 19.31], [-12.67, 1.83, 20.87], [-11.09, 0.91, 22.44], [-12.67, 5.49, 25.43], [-11.08, 4.56, 26.99], [-12.65, 5.47, 28.56], [-12.67, 3.66, 6.93], [-14.25, 4.57, 8.49], [-12.67, 3.66, 10.05], [-14.25, 4.57, 13.1], [-12.67, 3.66, 14.66], [-14.25, 4.57, 16.23], [-12.67, 3.66, 19.31], [-14.25, 4.57, 20.87], [-12.67, 3.66, 22.44], [-14.25, 2.74, 25.44], [-12.67, 1.82, 27.01], [-14.25, 2.75, 28.57], [-7.92, 0.91, 6.93], [-9.5, 1.83, 8.49], [-7.92, 0.91, 10.05], [-9.5, 1.83, 13.1], [-7.92, 0.91, 14.66], [-9.5, 1.83, 16.23], [-7.92, 0.91, 19.31], [-9.5, 1.83, 20.87], [-7.92, 0.91, 22.44], [-9.5, 5.48, 25.43], [-7.92, 4.56, 26.99], [-9.5, 5.47, 28.55], [-9.5, 3.66, 6.93], [-11.09, 4.57, 8.49], [-9.5, 3.66, 10.05], [-11.09, 4.57, 13.1], [-9.5, 3.66, 14.66], [-11.09, 4.57, 16.23], [-9.5, 3.66, 19.31], [-11.09, 4.57, 20.87], [-9.5, 3.66, 22.44], [-11.08, 2.73, 25.44], [-9.5, 1.82, 27.01], [-11.08, 2.74, 28.57], [-4.75, 0.91, 6.93], [-6.34, 1.83, 8.49], [-4.75, 0.91, 10.05], [-6.33, 1.83, 13.1], [-4.75, 0.91, 14.66], [-6.33, 1.83, 16.23], [-4.75, 0.91, 19.31], [-6.33, 1.83, 20.87], [-4.75, 0.91, 22.44], [-6.33, 5.49, 25.44], [-4.75, 4.57, 27.0], [-6.34, 5.47, 28.56], [-6.33, 3.66, 6.93], [-7.92, 4.57, 8.49], [-6.33, 3.66, 10.05], [-7.92, 4.57, 13.1], [-6.33, 3.66, 14.66], [-7.92, 4.57, 16.23], [-6.33, 3.66, 19.31], [-7.92, 4.57, 20.87], [-6.33, 3.66, 22.44], [-7.91, 2.73, 25.44], [-6.33, 1.82, 27.01], [-7.91, 2.74, 28.57], [-1.58, 0.91, 6.93], [-3.17, 1.83, 8.49], [-1.58, 0.91, 10.05], [-3.17, 1.83, 13.1], [-1.58, 0.91, 14.66], [-3.17, 1.83, 16.23], [-1.58, 0.91, 19.31], [-3.17, 1.83, 20.87], [-1.58, 0.91, 22.44], [-3.16, 0.0, 25.44], [-1.58, 4.58, 27.0], [-3.17, 0.0, 28.58], [-3.17, 3.66, 6.93], [-4.75, 4.57, 8.49], [-3.17, 3.66, 10.05], [-4.75, 4.57, 13.1], [-3.17, 3.66, 14.66], [-4.75, 4.57, 16.23], [-3.17, 3.66, 19.31], [-4.75, 4.57, 20.87], [-3.17, 3.66, 22.44], [-4.75, 2.74, 25.44], [-3.16, 1.83, 27.01], [-4.74, 2.75, 28.57], [-14.25, 0.91, 6.93], [-0.0, 1.83, 8.49], [-14.25, 0.91, 10.05], [-0.0, 1.83, 13.1], [-14.25, 0.91, 14.66], [-0.0, 1.83, 16.23], [-14.25, 0.91, 19.31], [-0.0, 1.83, 20.87], [-14.25, 0.91, 22.44], [-15.83, 0.0, 25.44], [-14.25, 4.57, 27.0], [-15.83, 0.0, 28.57], [-15.84, 3.66, 6.93], [-1.58, 4.57, 8.49], [-15.84, 3.66, 10.05], [-1.58, 4.57, 13.1], [-0.0, 3.66, 14.66], [-1.58, 4.57, 16.23], [-0.0, 3.66, 19.31], [-1.58, 4.57, 20.87], [-0.0, 3.66, 22.44], [-1.58, 2.75, 25.45], [-15.83, 1.83, 27.01], [-1.58, 2.76, 28.56], [-13.42, 5.16, 48.49], [-11.44, 4.05, 49.07], [-11.43, 2.79, 47.05], [-13.41, 1.45, 46.99], [-13.41, 0.04, 45.07], [-11.43, 4.17, 45.1], [-11.43, 2.79, 43.18], [-13.41, 1.45, 43.18], [-13.41, 0.05, 41.27], [-11.43, 4.19, 41.27], [-11.43, 2.79, 39.36], [-13.41, 1.45, 39.36], [-13.41, 0.05, 37.45], [-11.43, 4.19, 37.45], [-11.43, 2.79, 35.56], [-13.41, 1.43, 35.54], [-13.41, 0.06, 33.6], [-11.43, 4.2, 33.64], [-11.44, 2.44, 32.1], [-13.43, 1.31, 31.59], [-1.54, 5.16, 48.49], [-15.4, 4.05, 49.07], [-15.39, 2.79, 47.05], [-1.53, 1.45, 46.99], [-1.53, 0.04, 45.07], [-15.39, 4.17, 45.1], [-15.39, 2.79, 43.18], [-1.53, 1.45, 43.18], [-1.53, 0.05, 41.27], [-15.39, 4.19, 41.27], [-15.39, 2.79, 39.36], [-1.53, 1.45, 39.36], [-1.53, 0.05, 37.45], [-15.39, 4.19, 37.45], [-15.39, 2.78, 35.57], [-1.53, 1.43, 35.54], [-1.53, 0.06, 33.59], [-15.39, 4.21, 33.65], [-15.4, 2.44, 32.13], [-1.54, 1.31, 31.57], [-5.5, 5.16, 48.49], [-3.52, 4.05, 49.07], [-3.51, 2.79, 47.05], [-5.49, 1.45, 46.99], [-5.49, 0.04, 45.07], [-3.51, 4.17, 45.1], [-3.51, 2.79, 43.18], [-5.49, 1.45, 43.18], [-5.49, 0.05, 41.27], [-3.51, 4.19, 41.27], [-3.51, 2.79, 39.36], [-5.49, 1.45, 39.36], [-5.49, 0.05, 37.45], [-3.51, 4.19, 37.45], [-3.51, 2.78, 35.57], [-5.49, 1.43, 35.55], [-5.49, 0.06, 33.6], [-3.51, 4.21, 33.65], [-3.51, 2.44, 32.14], [-5.48, 1.31, 31.59], [-9.46, 5.16, 48.49], [-7.48, 4.05, 49.07], [-7.47, 2.79, 47.05], [-9.45, 1.45, 46.99], [-9.45, 0.04, 45.07], [-7.47, 4.17, 45.1], [-7.47, 2.79, 43.18], [-9.45, 1.45, 43.18], [-9.45, 0.05, 41.27], [-7.47, 4.19, 41.27], [-7.47, 2.79, 39.36], [-9.45, 1.45, 39.36], [-9.45, 0.05, 37.45], [-7.47, 4.19, 37.45], [-7.47, 2.79, 35.56], [-9.45, 1.43, 35.55], [-9.45, 0.06, 33.6], [-7.47, 4.2, 33.64], [-7.47, 2.45, 32.1], [-9.46, 1.31, 31.6]], "relaxed_positions_A": [[-11.08, 0.91, 6.93], [-12.67, 1.83, 8.49], [-11.09, 0.91, 10.05], [-12.67, 1.83, 13.1], [-11.09, 0.91, 14.66], [-12.67, 1.83, 16.23], [-11.09, 0.91, 19.31], [-12.67, 1.83, 20.87], [-11.09, 0.91, 22.44], [-12.67, 5.49, 25.47], [-11.08, 4.56, 27.02], [-12.66, 5.47, 28.59], [-12.67, 3.66, 6.93], [-14.25, 4.57, 8.49], [-12.67, 3.66, 10.05], [-14.25, 4.57, 13.1], [-12.67, 3.66, 14.66], [-14.25, 4.57, 16.23], [-12.67, 3.66, 19.31], [-14.25, 4.57, 20.87], [-12.67, 3.66, 22.44], [-14.25, 2.74, 25.48], [-12.67, 1.82, 27.05], [-14.25, 2.75, 28.6], [-7.92, 0.91, 6.93], [-9.5, 1.83, 8.49], [-7.92, 0.91, 10.05], [-9.5, 1.83, 13.1], [-7.92, 0.91, 14.66], [-9.5, 1.83, 16.23], [-7.92, 0.91, 19.31], [-9.5, 1.83, 20.87], [-7.92, 0.91, 22.44], [-9.5, 5.48, 25.47], [-7.92, 4.56, 27.02], [-9.5, 5.46, 28.58], [-9.5, 3.66, 6.93], [-11.09, 4.57, 8.49], [-9.5, 3.66, 10.05], [-11.09, 4.57, 13.1], [-9.5, 3.66, 14.66], [-11.09, 4.57, 16.23], [-9.5, 3.66, 19.31], [-11.09, 4.57, 20.87], [-9.5, 3.66, 22.44], [-11.08, 2.72, 25.48], [-9.5, 1.81, 27.04], [-11.08, 2.74, 28.61], [-4.75, 0.91, 6.93], [-6.34, 1.83, 8.49], [-4.75, 0.91, 10.05], [-6.33, 1.83, 13.1], [-4.75, 0.91, 14.66], [-6.33, 1.83, 16.23], [-4.75, 0.91, 19.31], [-6.33, 1.83, 20.87], [-4.75, 0.91, 22.44], [-6.33, 5.49, 25.47], [-4.75, 4.58, 27.03], [-6.34, 5.47, 28.6], [-6.33, 3.66, 6.93], [-7.92, 4.57, 8.49], [-6.33, 3.66, 10.05], [-7.92, 4.57, 13.1], [-6.33, 3.66, 14.66], [-7.92, 4.57, 16.23], [-6.33, 3.66, 19.31], [-7.92, 4.57, 20.87], [-6.33, 3.66, 22.44], [-7.91, 2.73, 25.48], [-6.33, 1.82, 27.05], [-7.91, 2.74, 28.61], [-1.58, 0.91, 6.93], [-3.17, 1.83, 8.49], [-1.58, 0.91, 10.05], [-3.17, 1.83, 13.1], [-1.58, 0.91, 14.66], [-3.17, 1.83, 16.23], [-1.58, 0.91, 19.31], [-3.17, 1.83, 20.87], [-1.58, 0.91, 22.44], [-3.16, 0.01, 25.48], [-1.58, 4.58, 27.04], [-3.17, -0.0, 28.61], [-3.17, 3.66, 6.93], [-4.75, 4.57, 8.49], [-3.17, 3.66, 10.05], [-4.75, 4.57, 13.1], [-3.17, 3.66, 14.66], [-4.75, 4.57, 16.23], [-3.17, 3.66, 19.31], [-4.75, 4.57, 20.87], [-3.17, 3.66, 22.44], [-4.75, 2.74, 25.48], [-3.16, 1.83, 27.05], [-4.74, 2.75, 28.6], [-14.25, 0.91, 6.93], [-0.0, 1.83, 8.49], [-14.25, 0.91, 10.05], [0.0, 1.83, 13.1], [-14.25, 0.91, 14.66], [0.0, 1.83, 16.23], [-14.25, 0.91, 19.31], [0.0, 1.83, 20.87], [-14.25, 0.91, 22.44], [-15.83, 0.01, 25.48], [-14.25, 4.57, 27.03], [-15.83, -0.0, 28.61], [-15.84, 3.66, 6.93], [-1.58, 4.57, 8.49], [-15.84, 3.66, 10.05], [-1.58, 4.57, 13.1], [0.0, 3.66, 14.66], [-1.58, 4.57, 16.23], [0.0, 3.66, 19.31], [-1.58, 4.57, 20.87], [0.0, 3.66, 22.44], [-1.58, 2.75, 25.49], [-15.84, 1.83, 27.05], [-1.58, 2.76, 28.6], [-13.42, 5.16, 48.54], [-11.44, 4.05, 49.12], [-11.43, 2.79, 47.1], [-13.41, 1.45, 47.03], [-13.41, 0.04, 45.11], [-11.43, 4.17, 45.14], [-11.43, 2.8, 43.23], [-13.41, 1.45, 43.23], [-13.41, 0.05, 41.32], [-11.43, 4.19, 41.32], [-11.43, 2.8, 39.41], [-13.41, 1.45, 39.41], [-13.41, 0.05, 37.5], [-11.43, 4.19, 37.5], [-11.43, 2.78, 35.61], [-13.41, 1.43, 35.59], [-13.41, 0.06, 33.64], [-11.43, 4.21, 33.69], [-11.44, 2.44, 32.18], [-13.42, 1.32, 31.64], [-1.54, 5.16, 48.54], [-15.4, 4.05, 49.12], [-15.39, 2.79, 47.1], [-1.53, 1.45, 47.03], [-1.53, 0.04, 45.11], [-15.39, 4.17, 45.14], [-15.39, 2.8, 43.23], [-1.53, 1.45, 43.23], [-1.53, 0.05, 41.32], [-15.39, 4.19, 41.32], [-15.39, 2.8, 39.41], [-1.53, 1.45, 39.41], [-1.53, 0.05, 37.5], [-15.39, 4.19, 37.5], [-15.39, 2.79, 35.61], [-1.53, 1.43, 35.59], [-1.53, 0.06, 33.64], [-15.39, 4.21, 33.69], [-15.4, 2.44, 32.19], [-1.54, 1.31, 31.63], [-5.5, 5.16, 48.54], [-3.52, 4.05, 49.12], [-3.51, 2.79, 47.1], [-5.49, 1.45, 47.03], [-5.49, 0.04, 45.11], [-3.51, 4.17, 45.14], [-3.51, 2.8, 43.23], [-5.49, 1.45, 43.23], [-5.49, 0.05, 41.32], [-3.51, 4.19, 41.32], [-3.51, 2.8, 39.41], [-5.49, 1.45, 39.41], [-5.49, 0.05, 37.5], [-3.51, 4.19, 37.5], [-3.51, 2.79, 35.61], [-5.49, 1.43, 35.59], [-5.5, 0.06, 33.64], [-3.51, 4.21, 33.69], [-3.51, 2.44, 32.19], [-5.49, 1.32, 31.64], [-9.46, 5.16, 48.54], [-7.48, 4.05, 49.12], [-7.47, 2.79, 47.1], [-9.45, 1.45, 47.03], [-9.45, 0.04, 45.11], [-7.47, 4.17, 45.14], [-7.47, 2.8, 43.23], [-9.45, 1.45, 43.23], [-9.45, 0.05, 41.32], [-7.47, 4.19, 41.32], [-7.47, 2.8, 39.41], [-9.45, 1.45, 39.41], [-9.45, 0.05, 37.5], [-7.47, 4.19, 37.5], [-7.47, 2.79, 35.61], [-9.45, 1.43, 35.59], [-9.45, 0.06, 33.64], [-7.47, 4.21, 33.69], [-7.47, 2.44, 32.18], [-9.45, 1.33, 31.65]], "largest_force_eV_per_A": 0.042}, "notes_on_the_results": {"warnings": ["The joined cell has rearranged, moving an atom of S in WS₂ by 1.9 Å, and another search could end elsewhere.", "Alone, the slab of WS₂ has rearranged, moving an atom of S by 1.8 Å, much as in the joined cell. Its bare levels are that slab's, and the work is measured against it."]}, "run_times": ["structure search with the learned potential PET-MAD and D3 (200 atoms): 412 s on 16 vCPUs (AMD EPYC).", "r²SCAN+rVV10 potentials and edges of a bulk crystal in our DFT code, 2 runs (2 to 6 atoms): 3 to 7 s each on 16 vCPUs (AMD EPYC).", "HSE06 band edges of a bulk crystal in our DFT code, 2 runs (2 to 6 atoms): 8 to 10 s each on 16 vCPUs (AMD EPYC, Intel Xeon).", "r²SCAN+rVV10 relaxation of a slab in our DFT code, 3 runs (80 to 200 atoms): 74 to 1,092 s each on 16 vCPUs (Intel Xeon).", "r²SCAN+rVV10 single point of a slab in our DFT code, 3 runs (80 to 200 atoms): 49 to 518 s each on 16 vCPUs (Intel Xeon)."]}